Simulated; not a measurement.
{"formula": "Ca2PdGe", "space_group": "Amm2", "property": "orbital make-up of the electronic states", "method": {"name": "r²SCAN, with Löwdin's projections of the states", "program": "our DFT code", "known_error": "In our tests on 61 crystals, our DFT code and VASP agreed within 0.05 eV on a centre and 1 point on a share nine times in ten, but another choice of orbitals often changes a share by 10 to 60% of itself, and typically moves a centre by 0.1 eV, or by 0.3 for an early metal's d and 0.7 for a metal's p."}, "notes": ["Our DFT code projects the states on free atoms' orbitals, made orthogonal by Löwdin's method, and our own script averages over energy, so counts and shares are approximate.", "A shell's centre is the mean energy of the middle 80% of its filled states, over all its element's atoms, and its marks are the means around their 10% and 90% points. Its count includes its share of the bonds, so a formally empty shell has one too.", "Energies are from the Fermi level, and states are counted down to −12 eV, or −17 for Ge 4s and Ge 4p. A shell may have gaps between its marks, so its centre is a mean and needn't be a level. Weight in a distant band can pull a mark far out, and the centre too.", "Densities of states are of both spins, and are converged to about 5%, except beside narrow peaks and in dips. Those at the Fermi level are averaged over about 0.1 eV, so beside a steep edge they take in its tail.", "The rest of the states lies in shells that aren't named, such as most elements' outer s, or in no orbital, as between the atoms. Most metals' empty p shells aren't projected on, so their neighbours' counts and shares take in part of that weight.", "The empty d shell of Ca is projected on for the shares, and not for the counts.", "The d shell of Ca is wide enough to take in part of the neighbours' states, so its weight at the Fermi level can be too high."], "values": {"filled_shells": {"Pd 4d": {"electrons_per_atom": 9.5, "centre_eV": -3.19, "lower_mark_eV": -3.9, "upper_mark_eV": -2.1}, "Ge 4s": {"electrons_per_atom": 1.7, "centre_eV": -8.38, "lower_mark_eV": -9.0, "upper_mark_eV": -4.1}, "Ge 4p": {"electrons_per_atom": 3.9, "centre_eV": -2.04, "lower_mark_eV": -4.0, "upper_mark_eV": -0.3}}, "states_at_the_fermi_level_per_eV_per_atom": 0.57, "mean_states_per_eV_per_atom_in_ranges_from_the_fermi_level": {"−1.5 to 0 eV": 0.52, "−0.3 to 0 eV": 0.56, "0 to 0.3 eV": 0.53, "0 to 1.5 eV": 0.52}, "shares_at_the_fermi_level_percent": {"Ge 4p": 36, "Ca 3d": 34, "Pd 4d": 12, "the rest": 18}, "states_at_the_fermi_level_per_eV_per_atom_of_its_element": {"Ca 3d": 0.38, "Pd 4d": 0.27, "Ge 4s": 0.009, "Ge 4p": 0.82}}, "structure": {"cell": {"a": 4.481, "b": 4.489, "c": 10}, "sites": [["Ca", "2a", 0, 0, 0], ["Ca", "2b", 0.5, 0, 0.2882], ["Pd", "2a", 0, 0, 0.6982], ["Ge", "2b", 0.5, 0, 0.5923]], "relaxed_in": "r²SCAN", "starting_structure": "a guess, made by putting other elements into a known structure and scaling its cell"}, "ground_state": {"method": "r²SCAN", "program": "our DFT code", "energy_above_hull_meV_per_atom": 79, "magnetic_order": "none"}, "notes_on_the_results": {"notes": ["Within 1.5 eV of the Fermi level the density of states, per eV and atom and averaged over about 0.1 eV, is highest (0.66) at +0.80 eV. Within 1.5 eV of the Fermi level it is lowest (0.41) at +0.55 eV."]}, "run_times": {"this_property": ["Our DFT code, r²SCAN single point with density of states, 2 runs (4 atoms, 648 k-points, 3,840-point k-mesh for the density of states): 29 to 36 s each on 16 vCPUs (Intel Xeon).", "Of these, the runs added for the analysis of the shells (methods run: r²SCAN) used 7.7 vCPU-minutes.", "Of these, the runs added for the analysis of the Fermi level (methods run: r²SCAN) used 9.6 vCPU-minutes.", "A calculation may also rest on runs that weren't added for it."]}}